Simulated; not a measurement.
{"material": "Cmcm BaPd(111) on Amm2 SrNb₆O₁₆(010)", "family": "metals on semiconductors and insulators", "design": {"substrate": "SrNb6O16", "film": "BaPd", "fit": 1}, "method": "One abrupt interface between two stoichiometric slabs in vacuum, at 0 K, with the film strained to the substrate. Each crystal was relaxed beforehand in r²SCAN+rVV10 in VASP. The learned potential PET-MAD ranked its faces and endings, and with D3 chose the arrangement, and but for a ferromagnet set the film's thinning and inner displacements and each slab's far face, which DFT holds as they are. r²SCAN+rVV10 in our DFT code (PAW, 480 eV, dipole correction) relaxed up to 6 Å on each side of the interface, and the same atoms of each slab alone, for up to three pairs of endings. The values are those of the pair with the highest work of separation less what its two cuts cost in the potential. Band edges are those of the unstrained bulk crystals in HSE06, plus any spin–orbit shift from r²SCAN in VASP, lined up by the atoms' potentials in each slab's middle, and followed to the interface along any field there.", "check_against_measurements": {"summary": "The barriers were compared with published measurements on 249 pairs, whatever face was measured and with a pair's two barriers related by its measured gap, and were 0.45 eV off for electrons and 0.53 for holes (root mean square), with the largest misses on wide gaps. Their differences between two substrates under one metal beat predicting none, though for electrons only narrowly without the gaps of over 5 eV, but those between two metals on one substrate didn't: they were 0.44 eV off against 0.38, though 70% of those measured at 0.2 eV or more had the right sign. The works were compared with those of 62 pairs, mostly from liquid drops on ceramics or glass and then raised by 28% (the median by which the solid metals' calculated surface energies exceed their liquids' measured surface tensions), and were 0.76 J/m² too high on average, most of all on nitrides, SiC and diamond, and their differences were worse than predicting none (1.04 against 0.54 J/m²). The dipole is unchecked. Where two metals' barriers were calculated to differ by 0.65 eV or more, the measured difference was typically a third of that, so a ranking of metals is the calculation's, and may not hold in real contacts. The 25 electron barriers that were calculated at 0.6 eV or less, with 1.5 eV or more for holes, were 0.5 eV too low on average. About a fifth of the library was added after this comparison: most of its magnets, ordered alloys and semimetals, every crystal of over 24 atoms, and those with Pr, Nd or a noble gas. Eleven electron barriers with those metals, seven of them Cr's, were then 0.77 eV off, or 0.43 without Cr on BN, which was 2.2 eV too low. Three more were stopped unfinished.", "properties": {"electron barrier": {"bar": "missed, with an error in a change of substrate of 0.63 eV, against a bar of 0.40 and 1.31 for predicting no change", "least_change_taken_as_resolved": "0.65 eV"}, "hole barrier": {"bar": "missed, with an error in a change of substrate of 0.80 eV, against a bar of 0.40 and 1.71 for predicting no change", "least_change_taken_as_resolved": "0.8 eV"}}, "failed": {"a barrier's change between two metals on one substrate": "an error of 0.44 eV, against a bar of 0.40 and 0.38 for predicting no change", "work of separation": "an error in a change of 1.04 J/m², against a bar of 0.45 and 0.54 for predicting no change"}}, "known_limit": "An outer plane is only partly filled on SrNb₆O₁₆(010) (which keeps O₂ of a plane of O₃). Such a face's bare levels may be far from a real surface's, and so may the line-up where the crystals hardly bond. Against measurements of liquid metals on crystals with a gap, this method's works of separation did worse than predicting no change. They are those of ideal, clean faces, and can be many times the measured ones, above all on diamond, SiC and nitrides. Where a line on other endings gives only their values, their warnings weren't printed. Such an ending may have a field, charge in its bands, next to no gap or rearranged atoms, as about half of those in a test of junctions did.", "warnings": ["Nothing tests whether the two crystals would react, or whether this interface could be grown. Other faces, endings or oxygen contents can give very different values."], "caution": "Some of these results are doubtful; see the notes after them.", "substrate": {"formula": "SrNb6O16", "space_group": "Amm2", "lattice_lengths_A": [3.858, 10.317, 14.805], "face": "(010)", "cells_in_the_ending": 1, "outer_planes_before_relaxing": "O₂, Nb₂O₃ at 0.6 Å, Nb₂O₃ at 1.9 Å, O₃ at 2.5 Å", "hse06_gap_eV": 3.14, "spin_orbit_coupling_included": true, "bare_ionisation_energy_eV": 8.37, "bare_electron_affinity_eV": 5.23}, "film": {"formula": "BaPd", "space_group": "Cmcm", "lattice_lengths_A": [4.395, 11.812, 4.611], "face": "(111)", "cells_in_the_ending": 1, "outer_planes_before_relaxing": "BaPd, BaPd at 1.0 Å", "bare_work_function_eV": 2.04}, "fit": "3 cells of BaPd(111) on 2 of SrNb₆O₁₆(010), with [11-2] along [100], in 114.2 Å² and 232 atoms; the film is strained by −0.6% and −1.7% in the plane and +1.3% along its normal", "values": {"electron_barrier_eV": 0.01, "hole_barrier_eV": 3.13, "work_of_separation_J_per_m2": 1.99, "shortest_distance_across_A": 2.52, "interface_dipole_eV": -3.19}, "standard_errors": {"electron_barrier_eV": 0.2, "hole_barrier_eV": 0.2}, "definitions": {"electron_barrier_eV": "The substrate's conduction edge less the Fermi level.", "hole_barrier_eV": "The Fermi level less the substrate's valence edge.", "work_of_separation_J_per_m2": "The energy to part the interface into two relaxed slabs, with the film still strained.", "shortest_distance_across_A": "The shortest distance between an atom of the substrate and one of the film.", "interface_dipole_eV": "How far joining raises the film's levels against the substrate's, from where a common vacuum level puts them.", "standard_errors": "Rough allowances for tied endings, a field in a slab or charge in r²SCAN's bands. They aren't statistical, and leave out the method's own error."}, "search": ["the learned potential PET-MAD, with D3's dispersion, relaxed 32 placings of 2 pairs of endings, and has a work of separation of 2.09 J/m² for this one", "SrNb₆O₁₆ ends, before relaxing and in one cell of its face, in O₂, Nb₂O₃ at 0.6 Å, Nb₂O₃ at 1.9 Å, O₃ at 2.5 Å", "BaPd ends, before relaxing and in one cell of its face, in BaPd, BaPd at 1.0 Å"], "other_endings": ["in the same DFT with SrNb₆O₁₆ ending in O, SrNb₂O₄ at 1.3 Å, O₃ at 2.7 Å, which ranks 0.64 J/m² behind: electron barrier −0.02 eV, hole barrier 3.16 eV, dipole −2.38 eV and work of separation 1.36 J/m²"], "bonding": "shortest distance across 2.52 Å (Ba–O, the film's atom first); contacts within 1.17 times their covalent radii and 0.7 Å of both atoms' shortest: Ba–O 18.4 per nm² at 2.52–3.11 Å, Pd–Nb 3.5 per nm² at 2.84–3.13 Å", "structure": {"cell_A": [[-7.716, 0.0, 0.0], [-3.858, -14.805, 0.0], [0.0, 0.0, 46.08]], "symbols": "O Sr Nb Nb O O O O O O O O Nb Nb O O O O Nb Nb O O O O Sr Nb Nb O O O O O O O O Nb Nb O O O O Nb Nb O O O O Sr Nb Nb O O O O O O O O Nb Nb O O O O Nb Nb O O O O Sr Nb Nb O O O O O O O O Nb Nb O O O O Nb Nb O O O O Sr Nb Nb O O O O O O O O Nb Nb O O O O Nb Nb O O O O Sr Nb Nb O O O O O O O O Nb Nb O O O O Nb Nb O O O O Sr Nb Nb O O O O O O O O Nb Nb O O O O Nb Nb O O O O Sr Nb Nb O O O O O O O O Nb Nb O O O O Nb Nb O O O Pd Ba Ba Pd Pd Ba Ba Pd Pd Ba Ba Pd Pd Ba Ba Pd Pd Ba Ba Pd Pd Ba Ba Pd Pd Ba Ba Pd Pd Ba Ba Pd Pd Ba Ba Pd Pd Ba Ba Pd Pd Ba Ba Pd Pd Ba Ba Pd", "substrate_atoms": 184, "positions_from_the_learned_potential_A": [[-5.83, -10.38, 7.08], [-0.05, -0.1, 8.96], [-5.76, -11.87, 8.15], [-5.94, -8.81, 8.45], [-7.74, -12.44, 7.79], [-7.78, -8.98, 8.28], [-5.81, -6.98, 8.25], [-5.82, -1.51, 8.58], [-5.79, -10.72, 9.58], [-5.83, -13.44, 9.47], [-5.8, -4.37, 9.58], [-7.75, -2.34, 10.25], [-5.85, -2.56, 10.1], [-5.65, -6.19, 10.08], [-7.7, -6.36, 10.2], [-5.82, -8.37, 10.37], [-5.81, -0.77, 11.36], [-7.77, -13.61, 11.26], [-5.93, -13.6, 11.47], [-5.69, -9.93, 11.64], [-7.7, -9.69, 11.69], [-5.78, -11.75, 12.03], [-5.79, -6.12, 12.05], [-5.79, -3.12, 12.16], [-7.72, -7.41, 13.4], [-5.79, -4.58, 13.4], [-5.79, -1.41, 13.4], [-7.72, -4.81, 13.4], [-7.72, -1.54, 13.4], [-5.79, -14.19, 13.4], [-5.79, -9.07, 13.4], [-5.79, -3.14, 14.68], [-5.79, -6.16, 14.71], [-5.79, -11.63, 14.91], [-7.72, -9.47, 15.16], [-5.79, -9.81, 15.27], [-5.79, -13.55, 15.32], [-7.72, -13.54, 15.32], [-5.79, -0.81, 15.38], [-5.79, -8.21, 16.57], [-7.72, -6.13, 16.63], [-5.79, -6.15, 16.63], [-5.79, -2.41, 16.68], [-7.72, -2.07, 16.79], [-5.79, -4.23, 17.04], [-5.79, -13.56, 17.24], [-5.79, -10.54, 17.27], [-7.72, -0.0, 18.55], [-5.79, -11.98, 18.55], [-5.79, -8.81, 18.55], [-7.72, -12.21, 18.55], [-7.72, -8.94, 18.55], [-5.79, -6.78, 18.55], [-5.79, -1.67, 18.55], [-5.79, -10.54, 19.84], [-5.79, -13.56, 19.87], [-5.79, -4.23, 20.07], [-7.72, -2.07, 20.32], [-5.79, -2.41, 20.43], [-5.79, -6.15, 20.48], [-7.72, -6.13, 20.48], [-5.79, -8.21, 20.54], [-5.79, -0.81, 21.73], [-7.72, -13.54, 21.78], [-5.79, -13.55, 21.79], [-5.79, -9.81, 21.84], [-7.72, -9.47, 21.94], [-5.79, -11.62, 22.29], [-5.79, -6.07, 22.46], [-5.79, -3.14, 22.49], [-7.72, -7.33, 23.46], [-5.78, -4.54, 23.72], [-5.68, -1.32, 23.73], [-7.71, -4.81, 23.95], [-7.71, -1.46, 23.8], [-5.87, -14.17, 23.77], [-5.74, -8.9, 23.65], [-5.78, -3.06, 25.04], [-5.78, -6.33, 25.18], [-5.92, -11.3, 25.64], [-7.72, -9.11, 25.35], [-5.82, -9.5, 25.48], [-5.82, -13.33, 25.69], [-7.75, -13.39, 25.83], [-5.81, -0.7, 25.83], [-5.87, -8.45, 27.13], [-7.7, -6.39, 27.47], [-5.76, -6.31, 27.02], [-5.78, -2.34, 26.88], [-7.7, -2.39, 27.19], [-5.72, -4.39, 27.34], [-5.56, -13.43, 27.48], [-9.69, -10.38, 7.08], [-3.91, -0.1, 8.96], [-9.62, -11.87, 8.15], [-9.8, -8.81, 8.45], [-3.88, -12.44, 7.79], [-3.92, -8.98, 8.28], [-1.96, -6.98, 8.25], [-1.97, -1.51, 8.58], [-9.65, -10.72, 9.58], [-9.69, -13.44, 9.47], [-1.94, -4.37, 9.58], [-3.89, -2.34, 10.25], [-1.99, -2.56, 10.1], [-1.79, -6.19, 10.08], [-3.84, -6.36, 10.2], [-9.68, -8.37, 10.37], [-1.95, -0.77, 11.36], [-3.91, -13.61, 11.26], [-9.79, -13.6, 11.47], [-9.55, -9.93, 11.64], [-3.85, -9.69, 11.69], [-9.64, -11.75, 12.03], [-1.93, -6.12, 12.05], [-1.93, -3.12, 12.16], [-3.86, -7.41, 13.4], [-1.93, -4.58, 13.4], [-1.93, -1.41, 13.4], [-3.86, -4.81, 13.4], [-3.86, -1.54, 13.4], [-9.65, -14.19, 13.4], [-9.65, -9.07, 13.4], [-1.93, -3.14, 14.68], [-1.93, -6.16, 14.71], [-9.65, -11.63, 14.91], [-3.86, -9.47, 15.16], [-9.65, -9.81, 15.27], [-9.65, -13.55, 15.32], [-3.86, -13.54, 15.32], [-1.93, -0.81, 15.38], [-9.65, -8.21, 16.57], [-3.86, -6.13, 16.63], [-1.93, -6.15, 16.63], [-1.93, -2.41, 16.68], [-3.86, -2.07, 16.79], [-1.93, -4.23, 17.04], [-9.65, -13.56, 17.24], [-9.65, -10.54, 17.27], [-3.86, -0.0, 18.55], [-9.65, -11.98, 18.55], [-9.65, -8.81, 18.55], [-3.86, -12.21, 18.55], [-3.86, -8.94, 18.55], [-1.93, -6.78, 18.55], [-1.93, -1.67, 18.55], [-9.65, -10.54, 19.84], [-9.65, -13.56, 19.87], [-1.93, -4.23, 20.07], [-3.86, -2.07, 20.32], [-1.93, -2.41, 20.43], [-1.93, -6.15, 20.48], [-3.86, -6.13, 20.48], [-9.65, -8.21, 20.54], [-1.93, -0.81, 21.73], [-3.86, -13.54, 21.78], [-9.65, -13.55, 21.79], [-9.65, -9.81, 21.84], [-3.86, -9.47, 21.94], [-9.64, -11.62, 22.29], [-1.93, -6.06, 22.46], [-1.91, -3.14, 22.5], [-3.86, -7.31, 23.49], [-1.92, -4.53, 23.74], [-1.83, -1.33, 23.73], [-3.86, -4.81, 23.94], [-3.85, -1.52, 23.81], [-9.57, -14.15, 23.77], [-9.69, -8.91, 23.65], [-1.93, -3.07, 25.05], [-1.91, -6.31, 25.2], [-9.54, -11.31, 25.68], [-3.86, -9.27, 25.58], [-9.61, -9.5, 25.49], [-9.8, -13.33, 25.69], [-3.89, -13.12, 25.27], [-1.9, -0.71, 25.85], [-9.55, -8.46, 27.13], [-3.84, -6.51, 27.38], [-1.92, -6.29, 27.04], [-1.91, -2.33, 26.92], [-3.85, -2.22, 27.27], [-1.96, -4.38, 27.38], [-10.0, -13.45, 27.49], [-6.32, -14.71, 38.79], [-8.76, -12.67, 39.0], [-4.92, -11.81, 38.28], [-7.44, -9.81, 38.03], [-7.32, -11.89, 36.11], [-2.13, -0.02, 35.77], [-9.89, -13.93, 35.19], [-4.73, -11.94, 34.96], [-4.51, -13.88, 32.96], [-7.12, -11.92, 32.86], [-3.42, -1.06, 32.03], [-9.7, -14.0, 31.8], [-5.95, -11.22, 30.24], [-3.97, -13.8, 29.38], [-7.78, -14.29, 28.38], [-1.64, -1.84, 29.71], [-10.17, -9.78, 38.79], [-4.9, -7.74, 39.0], [-8.78, -6.88, 38.28], [-3.58, -4.88, 38.03], [-3.46, -6.96, 36.11], [-9.85, -9.89, 35.77], [-6.03, -8.99, 35.19], [-8.58, -7.0, 34.96], [-8.43, -8.96, 32.88], [-3.41, -6.96, 32.75], [-3.29, -10.96, 32.11], [-5.81, -8.97, 31.82], [-2.08, -6.58, 30.16], [-7.72, -8.79, 29.11], [-3.87, -9.08, 28.6], [-8.65, -11.91, 30.36], [-6.32, -4.84, 38.79], [-1.04, -2.8, 39.0], [-4.92, -1.94, 38.28], [-11.3, -14.75, 38.03], [-7.32, -2.02, 36.11], [-5.99, -4.95, 35.77], [-2.18, -4.06, 35.19], [-4.73, -2.07, 34.96], [-4.6, -3.96, 32.9], [-7.19, -2.02, 32.65], [-7.32, -6.14, 32.28], [-1.96, -3.97, 31.88], [-5.94, -1.57, 29.75], [-3.89, -4.14, 29.36], [-7.66, -4.28, 29.2], [-5.32, -6.81, 30.15]], "relaxed_positions_A": [[-5.83, -10.38, 7.08], [-0.05, -0.1, 8.96], [-5.76, -11.87, 8.15], [-5.94, -8.81, 8.45], [-7.74, -12.44, 7.79], [-7.78, -8.98, 8.28], [-5.81, -6.98, 8.25], [-5.82, -1.51, 8.58], [-5.79, -10.72, 9.58], [-5.83, -13.44, 9.47], [-5.8, -4.37, 9.58], [-7.75, -2.34, 10.25], [-5.85, -2.56, 10.1], [-5.65, -6.19, 10.08], [-7.7, -6.36, 10.2], [-5.82, -8.37, 10.37], [-5.81, -0.77, 11.36], [-7.77, -13.61, 11.26], [-5.93, -13.6, 11.47], [-5.69, -9.93, 11.64], [-7.7, -9.69, 11.69], [-5.78, -11.75, 12.03], [-5.79, -6.12, 12.05], [-5.79, -3.12, 12.16], [-7.72, -7.41, 13.4], [-5.79, -4.58, 13.4], [-5.79, -1.41, 13.4], [-7.72, -4.81, 13.4], [-7.72, -1.54, 13.4], [-5.79, -14.19, 13.4], [-5.79, -9.07, 13.4], [-5.79, -3.14, 14.68], [-5.79, -6.16, 14.71], [-5.79, -11.63, 14.91], [-7.72, -9.47, 15.16], [-5.79, -9.81, 15.27], [-5.79, -13.55, 15.32], [-7.72, -13.54, 15.32], [-5.79, -0.81, 15.38], [-5.79, -8.21, 16.57], [-7.72, -6.13, 16.63], [-5.79, -6.15, 16.63], [-5.79, -2.41, 16.68], [-7.72, -2.07, 16.79], [-5.79, -4.23, 17.04], [-5.79, -13.56, 17.24], [-5.79, -10.54, 17.27], [-7.72, -0.0, 18.55], [-5.79, -11.98, 18.55], [-5.79, -8.81, 18.55], [-7.72, -12.21, 18.55], [-7.72, -8.94, 18.55], [-5.79, -6.78, 18.55], [-5.79, -1.67, 18.55], [-5.79, -10.54, 19.84], [-5.79, -13.56, 19.87], [-5.79, -4.23, 20.07], [-7.72, -2.07, 20.32], [-5.79, -2.41, 20.43], [-5.79, -6.15, 20.48], [-7.72, -6.13, 20.48], [-5.79, -8.21, 20.54], [-5.79, -0.81, 21.73], [-7.72, -13.54, 21.78], [-5.79, -13.55, 21.79], [-5.79, -9.81, 21.84], [-7.72, -9.47, 21.94], [-5.79, -11.62, 22.26], [-5.78, -6.07, 22.42], [-5.78, -3.15, 22.46], [-7.72, -7.33, 23.49], [-5.8, -4.54, 23.75], [-5.67, -1.33, 23.73], [-7.71, -4.81, 23.9], [-7.7, -1.48, 23.74], [-5.85, -14.16, 23.73], [-5.76, -8.92, 23.63], [-5.76, -3.07, 25.03], [-5.78, -6.25, 25.15], [-5.89, -11.31, 25.69], [-7.72, -9.11, 25.34], [-5.82, -9.51, 25.49], [-5.83, -13.36, 25.69], [-7.75, -13.39, 25.8], [-5.81, -0.71, 25.75], [-5.88, -8.41, 27.09], [-7.7, -6.34, 27.47], [-5.78, -6.28, 27.03], [-5.82, -2.33, 26.91], [-7.71, -2.31, 27.22], [-5.73, -4.34, 27.33], [-5.55, -13.53, 27.45], [-9.69, -10.38, 7.08], [-3.91, -0.1, 8.96], [-9.62, -11.87, 8.15], [-9.8, -8.81, 8.45], [-3.88, -12.44, 7.79], [-3.92, -8.98, 8.28], [-1.96, -6.98, 8.25], [-1.97, -1.51, 8.58], [-9.65, -10.72, 9.58], [-9.69, -13.44, 9.47], [-1.94, -4.37, 9.58], [-3.89, -2.34, 10.25], [-1.99, -2.56, 10.1], [-1.79, -6.19, 10.08], [-3.84, -6.36, 10.2], [-9.68, -8.37, 10.37], [-1.95, -0.77, 11.36], [-3.91, -13.61, 11.26], [-9.79, -13.6, 11.47], [-9.55, -9.93, 11.64], [-3.85, -9.69, 11.69], [-9.64, -11.75, 12.03], [-1.93, -6.12, 12.05], [-1.93, -3.12, 12.16], [-3.86, -7.41, 13.4], [-1.93, -4.58, 13.4], [-1.93, -1.41, 13.4], [-3.86, -4.81, 13.4], [-3.86, -1.54, 13.4], [-9.65, -14.19, 13.4], [-9.65, -9.07, 13.4], [-1.93, -3.14, 14.68], [-1.93, -6.16, 14.71], [-9.65, -11.63, 14.91], [-3.86, -9.47, 15.16], [-9.65, -9.81, 15.27], [-9.65, -13.55, 15.32], [-3.86, -13.54, 15.32], [-1.93, -0.81, 15.38], [-9.65, -8.21, 16.57], [-3.86, -6.13, 16.63], [-1.93, -6.15, 16.63], [-1.93, -2.41, 16.68], [-3.86, -2.07, 16.79], [-1.93, -4.23, 17.04], [-9.65, -13.56, 17.24], [-9.65, -10.54, 17.27], [-3.86, -0.0, 18.55], [-9.65, -11.98, 18.55], [-9.65, -8.81, 18.55], [-3.86, -12.21, 18.55], [-3.86, -8.94, 18.55], [-1.93, -6.78, 18.55], [-1.93, -1.67, 18.55], [-9.65, -10.54, 19.84], [-9.65, -13.56, 19.87], [-1.93, -4.23, 20.07], [-3.86, -2.07, 20.32], [-1.93, -2.41, 20.43], [-1.93, -6.15, 20.48], [-3.86, -6.13, 20.48], [-9.65, -8.21, 20.54], [-1.93, -0.81, 21.73], [-3.86, -13.54, 21.78], [-9.65, -13.55, 21.79], [-9.65, -9.81, 21.84], [-3.86, -9.47, 21.94], [-9.64, -11.62, 22.26], [-1.93, -6.07, 22.42], [-1.91, -3.15, 22.47], [-3.86, -7.32, 23.53], [-1.94, -4.53, 23.76], [-1.82, -1.34, 23.74], [-3.85, -4.81, 23.91], [-3.84, -1.54, 23.75], [-9.57, -14.15, 23.73], [-9.68, -8.93, 23.63], [-1.9, -3.08, 25.04], [-1.91, -6.24, 25.16], [-9.57, -11.32, 25.74], [-3.86, -9.19, 25.52], [-9.62, -9.52, 25.5], [-9.8, -13.37, 25.7], [-3.89, -13.14, 25.25], [-1.91, -0.73, 25.76], [-9.56, -8.41, 27.08], [-3.85, -6.44, 27.4], [-1.93, -6.27, 27.04], [-1.95, -2.33, 26.94], [-3.86, -2.15, 27.31], [-1.98, -4.33, 27.37], [-10.01, -13.55, 27.48], [-6.3, -14.74, 38.86], [-8.74, -12.69, 39.07], [-4.9, -11.83, 38.35], [-7.42, -9.83, 38.09], [-7.3, -11.91, 36.18], [-2.12, -0.04, 35.84], [-9.87, -13.95, 35.26], [-4.71, -11.96, 35.03], [-4.51, -13.94, 33.0], [-7.12, -11.95, 32.91], [-3.44, -1.13, 32.1], [-9.69, -14.01, 31.83], [-5.95, -11.14, 30.24], [-3.97, -13.78, 29.41], [-7.77, -14.24, 28.49], [-1.63, -1.82, 29.71], [-10.16, -9.8, 38.86], [-4.88, -7.76, 39.07], [-8.76, -6.9, 38.35], [-3.56, -4.9, 38.09], [-3.44, -6.98, 36.18], [-9.83, -9.91, 35.84], [-6.02, -9.02, 35.26], [-8.57, -7.03, 35.03], [-8.46, -9.03, 32.92], [-3.41, -6.98, 32.79], [-3.3, -10.99, 32.19], [-5.83, -8.97, 31.88], [-2.08, -6.55, 30.12], [-7.73, -8.78, 29.09], [-3.87, -9.0, 28.63], [-8.64, -11.93, 30.4], [-6.3, -4.87, 38.86], [-1.03, -2.82, 39.07], [-4.9, -1.96, 38.35], [-11.28, -14.77, 38.09], [-7.3, -2.04, 36.18], [-5.97, -4.98, 35.84], [-2.16, -4.08, 35.26], [-4.71, -2.09, 35.03], [-4.63, -4.04, 32.96], [-7.22, -2.08, 32.69], [-7.35, -6.16, 32.31], [-1.99, -4.03, 31.94], [-5.96, -1.55, 29.77], [-3.91, -4.13, 29.36], [-7.68, -4.26, 29.2], [-5.42, -6.82, 30.1]], "largest_force_eV_per_A": 0.055}, "notes_on_the_results": {"warnings": ["The Fermi level has reached r²SCAN's own conduction band, whose carriers hold it back, so the barriers are less sure. The edges are read just behind the relaxed atoms.", "The interface has rearranged, moving an atom of Pd in BaPd by 2.9 Å. The work includes that, and another search could end elsewhere."]}, "run_times": ["structure search with the learned potential PET-MAD and D3 (232 atoms): 1,011 s on 16 vCPUs (AMD EPYC).", "r²SCAN+rVV10 potentials and edges of a bulk crystal in our DFT code (23 atoms): 10 s on 16 vCPUs (AMD EPYC).", "HSE06 band edges of a bulk crystal in our DFT code (23 atoms): 8 s on 60 vCPUs (AMD EPYC).", "r²SCAN+rVV10 relaxation of a slab in our DFT code, 5 runs (48 to 232 atoms): 52 to 986 s each on 16 vCPUs (AMD EPYC).", "r²SCAN+rVV10 single point of a slab in our DFT code, 5 runs (48 to 232 atoms): 38 to 791 s each on 16 vCPUs (AMD EPYC, Intel Xeon)."]}